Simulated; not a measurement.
{"property": "how strain changes a point defect's energies", "host": "wurtzite AlN", "formula": "AlN", "defect": "Zn on a site of Al paired with a vacancy of Al", "symbol": "Zn_Al–v_Al", "method": "Plane-wave PAW DFT, in a supercell of 300 sites with one k-point at Γ, Gaussian smearing of 0.01 eV and no symmetry, at 0 K and without vibrations, dispersion or spin–orbit coupling. Each charge starts from its own lowest site, structure and spin, which a search of many sites, rebonded shapes and random moves had found in r²SCAN and HSE06, without strain and with an older build. HSE06 relaxed the atoms to 0.005 eV/Å without strain, and to 0.01 at each strain of the series. DD-r²SCAN and r²SCAN each moved the atoms again, without strain. Each method has its own lattice and elastic constants, and its cutoff's middle is 510 eV in HSE06, 570 eV in DD-r²SCAN and 570 eV in r²SCAN. DD-r²SCAN is a dielectric-dependent global hybrid on r²SCAN, whose 23.6% of exact exchange is the inverse of r²SCAN's optical permittivity. G₀W₀ gives only the slope of the host's gap, on r²SCAN's orbitals and lattice and among 6×6×2 k-points, and warned that its gap or screening isn't converged. Each relaxed cell was searched for lower electronic states, with an open shell's net spin held. A strained one starts from the unstrained structure and magnetic order, so another form may come lower under strain. Dipoles come from the stress less the perfect supercell's, averaged over the defect's own symmetry. Charged formation energies have Kumagai and Oba's correction, with r²SCAN's static permittivity and its slope in the strain. Their dipoles take the band edge's own slope, in place of the program's estimated offset.", "known_error": "Against measurements, and as a share of their mean size, HSE06 missed the volumes of 12 dopants in Si, Ge, GaAs and diamond by 20% on average, the pressure shifts of 16 levels in Si, Ge, GaAs and InP by 19%, and the traceless dipoles of 6 defects in Si and diamond by 26%, with every clear sign right. Most of those levels' shifts are largely the band's own. No other host was checked, and so no oxide or nitride.", "definitions": "Strain and stress are positive in tension. The conventional cell's a lies along x and its b in the plane of x and y, and tensors are listed as xx, yy, zz, yz, xz and xy. The elastic dipole is minus the formation energy's slope in the strain, with the atoms' chemical potentials fixed. The relaxation volume is that energy's slope in the pressure, where 1 Å³ is 6.24 meV/GPa. It's the crystal's change of volume at a fixed number of sites. An atom's listed neighbours are only its nearest, and may leave out bonds that are over about a tenth longer. So these volumes and the series leave out the new site that a vacancy's atom may take elsewhere, which its formation volume and enthalpy would include. A charged defect's values depend on where its electrons go, and have the Fermi level tied to the valence band's top unless they name the conduction band. Where a strain splits either edge, dipoles and slopes take its mean, while the series takes the highest valence state and the lowest conduction one. Under biaxial strain the crystal is a film on the named plane with a free face, and under uniaxial stress a bar along the named direction with free sides, both by linear elasticity. Slopes are for the printed orientation under each equivalent plane or direction. The series takes at each sign the one that lowers the energy most, as if the defect could turn. Each charge is oriented and turned by itself, so the difference of two charges' printed slopes needn't be a level's. The values hold only for the printed form and its copies under the host's symmetry. Any form on an unlike site or along an unlike bond (basal instead of along c, or the reverse) wasn't strained, though it can lie close in energy and have slopes of the other sign.", "notes": ["At the charge 0: Another spin lay close in the search, so the spin is uncertain.", "At the charge -1: Another spin lay close in the search, so the spin is uncertain.", "At the charge -2: In the search this pair lay above its separated parts at every Fermi level, so it isn't bound, and would last only while they can't move.", "By the search it can also take the charge -4, -3 and +1, at which it wasn't strained."], "host_crystal": {"space_group": "P6_3mc", "a_b_c_Å": {"HSE06": [3.105, 3.105, 4.968], "DD-r²SCAN": [3.094, 3.094, 4.951], "r²SCAN": [3.107, 3.107, 4.979]}, "volume_per_atom_Å3": {"HSE06": 10.37, "DD-r²SCAN": 10.26, "r²SCAN": 10.41}, "bulk_modulus_GPa": {"HSE06": 212, "DD-r²SCAN": 220, "r²SCAN": 210}, "elastic_constants_in_HSE06_GPa": {"C11": 406, "C12": 140, "C13": 110, "C33": 381, "C44": 123, "C66": 133}, "band_gap_eV": {"HSE06": 5.62, "DD-r²SCAN": 6.79, "r²SCAN": 4.91}, "gap_under_pressure_meV_per_GPa": {"HSE06": 43.7, "DD-r²SCAN": 43.8, "r²SCAN": 42.1, "G₀W₀": 47.5}, "dipole_to_add_per_unit_charge_for_the_conduction_band_in_HSE06_eV": [12.2, 12.2, 4.4, 0.0, 0.0, 0.0]}, "states": [{"charge": 0, "net_spin_μB": 2, "structure_in_HSE06": {"point_group_within_0.04_Å": "m", "in_words": "One Zn has 4 N at 1.98 to 2.04 Å, and lies on a site of Al, which in the perfect crystal has 4 neighbours at a mean 1.89 Å. A site of Al, which in the perfect crystal has 4 neighbours at a mean 1.89 Å, is empty, with 4 N at 2.07 to 2.17 Å from its middle. The largest moments, in μB, are 0.74 on N, 0.73 on N, 0.73 on N and -0.68 on N.", "nearest_atoms_Å": ["Zn 0.79 -0.46 1.24", "N -0.89 0.51 0.83", "N 2.43 0.52 0.64", "N 0.76 -2.36 0.64", "N 0.76 -0.44 3.28", "N -2.56 -0.56 -1.90", "N -0.79 2.50 -1.90", "N 1.00 -0.58 -1.91"]}, "Bader_charges_and_volumes_in_HSE06": "Zn +1.12 e and 10.2 Å³; the perfect host's Al +2.48 e and 3.7 Å³; the perfect host's N -2.48 e and 17.0 Å³", "elastic_dipole_eV": {"HSE06": [13.6, 13.6, 12.2, 0.4, -0.7, 0.0], "DD-r²SCAN": [13.6, 13.6, 12.3, 0.4, -0.6, 0.0], "r²SCAN": [12.3, 12.2, 10.6, 0.4, -0.8, -0.1]}, "relaxation_volume_Å3": {"HSE06": 9.9, "DD-r²SCAN": 9.5, "r²SCAN": 8.9}, "slopes_of_the_formation_energy": {"meV_per_%_of_biaxial_strain": {"(0 0 1)": {"HSE06": -201, "DD-r²SCAN": -202, "r²SCAN": -187}}, "meV_per_%_of_strain_under_uniaxial_stress": {"[1 0 0], [1 1 0], [0 1 0]": {"HSE06": -71, "DD-r²SCAN": -72, "r²SCAN": -67}}}}, {"charge": -1, "net_spin_μB": 3, "structure_in_HSE06": {"point_group_within_0.04_Å": "m", "in_words": "One Zn has 4 N at 1.97 to 2.03 Å, and lies on a site of Al, which in the perfect crystal has 4 neighbours at a mean 1.89 Å. A site of Al, which in the perfect crystal has 4 neighbours at a mean 1.89 Å, is empty, with 4 N at 2.02 to 2.13 Å from its middle. The largest moments, in μB, are 0.70 on N, 0.66 on N, 0.66 on N and 0.30 on N.", "nearest_atoms_Å": ["Zn -0.76 -0.44 -1.23", "N -0.97 -0.56 0.72", "N 0.86 0.50 -1.89", "N 0.76 0.44 3.25", "N -0.79 -2.36 -1.88", "N -2.44 0.50 -1.88", "N 2.51 -0.57 0.58", "N 0.76 2.46 0.58"]}, "Bader_charges_and_volumes_in_HSE06": "Zn +1.12 e and 10.1 Å³", "elastic_dipole_eV": {"HSE06": [14.3, 14.6, 4.5, -0.5, -0.8, -0.3], "DD-r²SCAN": [14.7, 15.1, 5.2, -0.5, -0.9, -0.3], "r²SCAN": [13.2, 13.4, 3.2, -0.4, -0.7, -0.2]}, "relaxation_volume_Å3": {"HSE06": 8.1, "DD-r²SCAN": 8.2, "r²SCAN": 7.3}, "relaxation_volume_with_the_Fermi_level_at_the_conduction_band_Å3": {"HSE06": 1.1, "DD-r²SCAN": 1.2, "r²SCAN": 0.5}, "slopes_of_the_formation_energy": {"meV_per_%_of_biaxial_strain": {"(0 0 1)": {"HSE06": -263, "DD-r²SCAN": -269, "r²SCAN": -248}}, "meV_per_%_of_strain_under_uniaxial_stress": {"[1 0 0], [1 1 0]": {"HSE06": -91, "DD-r²SCAN": -93, "r²SCAN": -87}, "[0 1 0]": {"HSE06": -97, "DD-r²SCAN": -101, "r²SCAN": -91}}}}, {"charge": -2, "net_spin_μB": 2, "structure_in_HSE06": {"point_group_within_0.04_Å": "m", "in_words": "One Zn has 4 N at 1.95 to 2.05 Å, and lies on a site of Al, which in the perfect crystal has 4 neighbours at a mean 1.89 Å. A site of Al, which in the perfect crystal has 4 neighbours at a mean 1.89 Å, is empty, with 4 N at 2.05 to 2.17 Å from its middle. The largest moments, in μB, are 0.71 on N and 0.70 on N.", "nearest_atoms_Å": ["Zn 0.79 0.46 1.23", "N -0.87 -0.50 0.87", "N 2.43 -0.53 0.64", "N 0.76 2.37 0.64", "N -0.77 -2.41 -1.84", "N -2.48 0.54 -1.84", "N 0.77 0.44 3.29", "N 1.00 0.58 -1.91"]}, "Bader_charges_and_volumes_in_HSE06": "Zn +1.12 e and 10.2 Å³", "elastic_dipole_eV": {"HSE06": [19.6, 21.2, -2.6, -0.5, -0.9, -1.4], "DD-r²SCAN": [19.9, 21.6, -2.7, -0.5, -0.9, -1.4], "r²SCAN": [18.2, 20.0, -3.8, -0.4, -0.7, -1.5]}, "relaxation_volume_Å3": {"HSE06": 8.9, "DD-r²SCAN": 8.7, "r²SCAN": 8.0}, "relaxation_volume_with_the_Fermi_level_at_the_conduction_band_Å3": {"HSE06": -5.1, "DD-r²SCAN": -5.4, "r²SCAN": -5.5}, "slopes_of_the_formation_energy": {"meV_per_%_of_biaxial_strain": {"(0 0 1)": {"HSE06": -423, "DD-r²SCAN": -431, "r²SCAN": -403}}, "meV_per_%_of_strain_under_uniaxial_stress": {"[1 0 0], [1 1 0]": {"HSE06": -140, "DD-r²SCAN": -143, "r²SCAN": -132}, "[0 1 0]": {"HSE06": -171, "DD-r²SCAN": -175, "r²SCAN": -167}}}}], "levels": [{"transition": "(0/-1)", "notes": ["These charges' lowest forms are different centres, on unlike sites, along unlike axes or with their parts exchanged. So this level and its shifts hold only if the defect can move from one to the other."], "above_the_valence_band_eV": {"HSE06": 1.52, "DD-r²SCAN": 2.12, "r²SCAN": 0.88}, "growth_of_its_distance_from_the_valence_band_meV_per_GPa": {"HSE06": -11, "DD-r²SCAN": -8, "r²SCAN": -10}, "growth_of_its_distance_from_the_conduction_band_meV_per_GPa": {"HSE06": 55, "DD-r²SCAN": 52, "r²SCAN": 52}}, {"transition": "(-1/-2)", "notes": ["These charges' lowest forms are different centres, on unlike sites, along unlike axes or with their parts exchanged. So this level and its shifts hold only if the defect can move from one to the other."], "above_the_valence_band_eV": {"HSE06": 2.29, "DD-r²SCAN": 2.85, "r²SCAN": 1.84}, "growth_of_its_distance_from_the_valence_band_meV_per_GPa": {"HSE06": 5, "DD-r²SCAN": 3, "r²SCAN": 5}, "growth_of_its_distance_from_the_conduction_band_meV_per_GPa": {"HSE06": 39, "DD-r²SCAN": 41, "r²SCAN": 37}}], "agreement_of_the_methods": "Each of the defect's volumes and slopes has 3 methods. Of the 17 that aren't close to zero, they agree on every sign, and their range is a median 8% of the largest size. They agree on the order of the charges' volumes.", "series_in_HSE06": {"hydrostatic_pressure": {"volume_change_%": [-1.5, 0.0, 1.5], "pressure_GPa": [3.27, 0.0, -3.08], "band_gap_eV": [5.761, 5.623, 5.485], "charge_0": {"change_in_formation_energy_meV": [190, 0, -201], "mean_distance_from_Zn_to_its_4_nearest_N_Å": [1.994, 2.005, 2.016], "mean_distance_from_an_empty_site_of_Al_to_its_neighbours_Å": [2.102, 2.133, 2.163]}, "charge_-1": {"change_in_formation_energy_meV": [151, 0, -168], "mean_distance_from_Zn_to_its_4_nearest_N_Å": [1.994, 2.004, 2.016], "mean_distance_from_an_empty_site_of_Al_to_its_neighbours_Å": [2.049, 2.084, 2.119]}, "charge_-2": {"change_in_formation_energy_meV": [166, 0, -182], "mean_distance_from_Zn_to_its_4_nearest_N_Å": [1.993, 2.004, 2.015], "mean_distance_from_an_empty_site_of_Al_to_its_neighbours_Å": [2.064, 2.095, 2.126]}, "(0/-1)_between_different_centres_above_the_valence_band_eV": [1.477, 1.516, 1.55], "(-1/-2)_between_different_centres_above_the_valence_band_eV": [2.307, 2.292, 2.278]}, "biaxial_strain_on_(0 0 1)": {"strain_%": [-2.0, -1.0, 0.0, 1.0, 2.0], "stress_GPa": [-10.51, -5.05, 0.0, 4.65, 8.92], "volume_change_per_unit_strain": 1.42, "band_gap_eV": [6.014, 5.84, 5.623, 5.405, 5.189], "rise_of_the_valence_top_beyond_its_mean_slope_meV": [28, -2, 0, -4, -15], "charge_0": {"change_in_formation_energy_meV": [339, 186, 0, -214, -452], "mean_distance_from_Zn_to_its_4_nearest_N_Å": [1.978, 1.991, 2.005, 2.019, 2.034], "mean_distance_from_an_empty_site_of_Al_to_its_neighbours_Å": [2.081, 2.107, 2.133, 2.159, 2.186]}, "charge_-1": {"change_in_formation_energy_meV": [422, 247, 0, -275, -572], "mean_distance_from_Zn_to_its_4_nearest_N_Å": [1.981, 1.992, 2.004, 2.017, 2.03], "mean_distance_from_an_empty_site_of_Al_to_its_neighbours_Å": [2.016, 2.051, 2.084, 2.118, 2.153]}, "charge_-2": {"change_in_formation_energy_meV": [719, 411, 0, -430, -873], "mean_distance_from_Zn_to_its_4_nearest_N_Å": [1.977, 1.99, 2.004, 2.018, 2.032], "mean_distance_from_an_empty_site_of_Al_to_its_neighbours_Å": [2.042, 2.068, 2.095, 2.122, 2.148]}, "(0/-1)_between_different_centres_above_the_valence_band_eV": [1.599, 1.577, 1.516, 1.456, 1.396], "(-1/-2)_between_different_centres_above_the_valence_band_eV": [2.59, 2.456, 2.292, 2.137, 1.991]}, "uniaxial_stress_along_[1 0 0]_unless_another_is_named": {"strain_%": [-1.0, 0.0, 1.0], "stress_GPa": [-3.53, 0.0, 3.35], "volume_change_per_unit_strain": 0.51, "band_gap_eV": [5.698, 5.623, 5.544], "charge_0": {"direction": ["[1 1 0]", null, "[1 0 0]"], "change_in_formation_energy_meV": [64, 0, -79], "mean_distance_from_Zn_to_its_4_nearest_N_Å": [2.0, 2.005, 2.01], "mean_distance_from_an_empty_site_of_Al_to_its_neighbours_Å": [2.123, 2.133, 2.142]}, "charge_-1": {"direction": ["[1 0 0]", null, "[0 1 0]"], "change_in_formation_energy_meV": [84, 0, -104], "mean_distance_from_Zn_to_its_4_nearest_N_Å": [2.001, 2.004, 2.01], "mean_distance_from_an_empty_site_of_Al_to_its_neighbours_Å": [2.073, 2.084, 2.096]}, "charge_-2": {"direction": ["[1 0 0]", null, "[0 1 0]"], "change_in_formation_energy_meV": [131, 0, -175], "mean_distance_from_Zn_to_its_4_nearest_N_Å": [1.999, 2.004, 2.009], "mean_distance_from_an_empty_site_of_Al_to_its_neighbours_Å": [2.084, 2.095, 2.103]}, "(0/-1)_between_different_centres_above_the_valence_band_eV": [1.536, 1.516, 1.491], "(-1/-2)_between_different_centres_above_the_valence_band_eV": [2.34, 2.292, 2.221]}}, "run_times": ["HSE06 relaxation and search for lower states of the perfect supercell, in the DFT code (300 atoms): 30 s on one H100.", "HSE06 relaxation and search for lower states, in the DFT code, 3 runs (299 atoms): 36 to 59 s each on one H100.", "HSE06 relaxations and searches for lower states under strain of the perfect supercell, in the DFT code, 5 runs (300 atoms): 50 to 97 s each on one H200.", "HSE06 relaxations and searches for lower states under strain, in the DFT code, 3 runs (299 atoms): 198 to 219 s each on one H100.", "DD-r²SCAN relaxation and search for lower states of the perfect supercell, in the DFT code (300 atoms): 43 s on one H200.", "DD-r²SCAN relaxation and search for lower states, in the DFT code, 3 runs (299 atoms): 49 to 72 s each on one H100.", "r²SCAN relaxation and search for lower states of the perfect supercell, in the DFT code (300 atoms): 66 s on 16 vCPUs (AMD EPYC).", "r²SCAN relaxation and search for lower states, in the DFT code, 3 runs (299 atoms): 175 to 318 s each on 16 vCPUs (AMD EPYC)."]}